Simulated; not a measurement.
{"formula": "BaYSi2", "space_group": "Cmcm", "property": "plasma frequency and Fermi velocity", "method": {"name": "r²SCAN", "program": "The DFT code and BoltzTraP2 26.3.1", "known_error": "In our tests on 28 metals, its plasma frequencies missed the measured ones by 13% in the median and were mostly too high, most of all in the magnets Fe and FeSn, at 1.7 and 2.6 times the measured."}, "notes": ["BoltzTraP2 interpolated the bands from 15974 irreducible k-points. The sums over the Fermi surface are at 300 K, without spin–orbit coupling, averaged over magnetic domains. The plasma frequency is Drude's, unscreened. All electrons are taken to have one mean free path λ, which isn't calculated. Correlations that make electrons heavier are left out.", "These are the figures of the magnetic order that is given, and can change much with that order."], "caution": "Some of these results are doubtful; see the notes after them.", "structure": {"cell": {"a": 4.429, "b": 15.108, "c": 6.483}, "sites": [["Ba", "4c", 0, 0.2228, 0.25], ["Y", "4c", 0, 0.9574, 0.25], ["Si", "8f", 0, 0.4249, 0.5632]], "relaxed_in": "r²SCAN", "starting_structure": "a guess, made by putting other elements into another crystal's structure, and relaxing or resizing it with learned potentials"}, "values": {"plasma_frequency_eV": 1.38, "rms_fermi_velocity_1e5_m_per_s": 4.14, "resistivity_times_mean_free_path_1e-16_ohm_m2": 114, "lowest_plasma_frequency_eV": 1.25, "highest_plasma_frequency_eV": 1.53, "resistivity_times_mean_free_path_along_best_axis_1e-16_ohm_m2": 99.8, "resistivity_times_mean_free_path_along_worst_axis_1e-16_ohm_m2": 132}, "ground_state": {"method": "r²SCAN", "program": "dft", "energy_above_hull_meV_per_atom": 42, "magnetic_order": "antiferromagnetic"}, "notes_on_the_results": {"notes": ["The plasma frequency is 1.53 eV along c, 1.36 along a and 1.25 along b, with a root mean square of 1.38. On their own k-mesh, these sums have 0.12 states per eV and atom at the Fermi level.", "The resistivity times λ is 99.8 × 10⁻¹⁶ Ω m² along c, 115 along a and 132 along b, with a harmonic mean of 114.", "In this method it has few carriers, whose number rests on a slight overlap of the bands, so these figures are only rough.", "The remaining notes are on the crystal's structure and ground state.", "Only some starts reach its moments, and DFT often gives such a metal moments that the real one lacks, so this one's may not be real."]}, "run_times": {"this_property": ["r²SCAN single point with band energies, 40 runs (16 atoms, 240 k-points, spin-polarised): from 65 s (bands at 92 k-points) to 2.5 min (bands at 760 k-points) on 16 vCPUs (AMD EPYC), summing to 81 min.", "BoltzTraP2, band interpolation and Boltzmann transport, 4 runs (16 atoms): from 4 s (18 bands, 92 irreducible k-points) to 25 s (18 bands, 2,020 irreducible k-points) on 4 vCPUs (AMD EPYC), summing to 39 s.", "BoltzTraP2, band interpolation and Boltzmann transport, 2 runs (16 atoms, 18 bands): 69 s (5,810 irreducible k-points) and 15 min (15,974 irreducible k-points) on 32 vCPUs.", "Together these used 30 vCPU-hours."]}}